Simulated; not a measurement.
{"material": "Pm-3m AuZn(111) on R-3c Cr₂O₃(0001)", "family": "metals on semiconductors and insulators", "design": {"substrate": "Cr2O3", "film": "AuZn", "fit": 1}, "method": "One abrupt interface between two stoichiometric slabs in vacuum, at 0 K, with the film strained to the substrate. Indices are on the axes of each space group's standard setting. Each crystal was relaxed beforehand in r²SCAN+rVV10 in VASP. The learned potential PET-MAD ranked its faces and endings, and with D3 chose the arrangement, and but for magnetic metals and some other magnets set the film's thinning and inner displacements and each slab's far face, which DFT holds as they are. r²SCAN+rVV10 in our DFT code (PAW, 480 eV, dipole correction) relaxed up to 6 Å on each side of the interface, and the same atoms of each slab alone, for up to three pairs of endings. The values are those of the pair with the highest work of separation less the cost of its two cuts, which is the potential's less what the bare slabs gain in DFT. Band edges are those of the unstrained bulk crystals in HSE06, plus any spin–orbit shift from r²SCAN in VASP, lined up by the atoms' potentials in each slab's middle, and followed to the interface along any field there.", "check_against_measurements": {"summary": "The barriers were compared with published measurements on 249 pairs, whatever face was measured and with a pair's two barriers related by its measured gap, and were 0.45 eV off for electrons and 0.53 for holes (root mean square), with the largest misses on wide gaps. Their differences between two substrates under one metal beat predicting none, though for electrons only narrowly without the gaps of over 5 eV, but those between two metals on one substrate didn't: they were 0.44 eV off against 0.38, though 70% of those measured at 0.2 eV or more had the right sign. The works were compared with those of 62 pairs, mostly from liquid drops on ceramics or glass and then raised by 28% (the median by which the solid metals' calculated surface energies exceed their liquids' measured surface tensions), and were 0.76 J/m² too high on average, most of all on nitrides, SiC and diamond, and their differences were worse than predicting none (1.04 against 0.54 J/m²). The dipole is unchecked. Where two metals' barriers were calculated to differ by 0.65 eV or more, the measured difference was typically a third of that, so a ranking of metals is the calculation's, and may not hold in real contacts. The 25 electron barriers that were calculated at 0.6 eV or less, with 1.5 eV or more for holes, were 0.5 eV too low on average. About a fifth of the library was added after this comparison: most of its magnets, ordered alloys and semimetals, every crystal of over 24 atoms, and those with Pr, Nd or a noble gas. Eleven electron barriers with those metals, seven of them Cr's, were then 0.77 eV off, or 0.43 without Cr on BN, which was 2.2 eV too low. Three more were stopped unfinished.", "properties": {"electron barrier": {"bar": "missed, with an error in a change of substrate of 0.63 eV, against a bar of 0.40 and 1.31 for predicting no change", "least_change_taken_as_resolved": "0.65 eV"}, "hole barrier": {"bar": "missed, with an error in a change of substrate of 0.80 eV, against a bar of 0.40 and 1.71 for predicting no change", "least_change_taken_as_resolved": "0.8 eV"}}, "failed": {"a barrier's change between two metals on one substrate": "an error of 0.44 eV, against a bar of 0.40 and 0.38 for predicting no change", "work of separation": "an error in a change of 1.04 J/m², against a bar of 0.45 and 0.54 for predicting no change"}}, "known_limit": "Against measurements of liquid metals on crystals with a gap, this method's works of separation did worse than predicting no change. They are those of ideal, clean faces, and can be many times the measured ones, above all on diamond, SiC and nitrides. Our DFT code often warns that a k-mesh, which is shifted off Γ, lacks the crystal's symmetry. For 107 bulk crystals with that warning, the HSE06 gaps were within 0.1 eV of VASP's. Its effect on the slabs is untested.", "warnings": ["HSE06 can miss a magnet's gap by over 1 eV. It makes those of iron(III)'s and chromium(III)'s oxides too wide, and those of manganese(II)'s compounds too narrow.", "Nothing tests how far the two crystals would react in time, or whether this interface could be grown. Other faces, endings or oxygen contents can give very different values."], "caution": "Some of these results are doubtful; see the notes after them.", "substrate": {"formula": "Cr2O3", "space_group": "R-3c", "lattice_lengths_A": [4.943, 4.943, 13.626], "face": "(0001)", "cells_in_the_ending": 1, "outer_planes_before_relaxing": "Cr, O₃ at 0.9 Å, Cr at 1.9 Å, Cr at 2.3 Å", "on_the_relaxed_bare_face": "each element's outermost atom lies at a depth of 0.0 Å for Cr and 0.4 Å for O", "space_group_note": "The group is that without the spins. The cell was relaxed in a magnetic order of lower symmetry.", "hse06_gap_eV": 4.54, "r2scan_rvv10_gap_without_spin_orbit_coupling_eV": 2.59, "spin_orbit_coupling_included": false, "bare_ionisation_energy_eV": 6.23, "bare_electron_affinity_eV": 1.69}, "film": {"formula": "AuZn", "space_group": "Pm-3m", "lattice_lengths_A": [3.14, 3.14, 3.14], "face": "(111)", "cells_in_the_ending": 1, "outer_planes_before_relaxing": "Zn, Au at 0.9 Å, Zn at 1.8 Å, Au at 2.7 Å", "on_the_relaxed_bare_face": "each element's outermost atom lies at a depth of 0.0 Å for Zn and 0.7 Å for Au", "note": "The lattice lengths are the unstrained crystal's, and the bare levels the strained film's.", "bare_work_function_eV": 4.53}, "fit": "4 cells of AuZn(111) on 3 of Cr₂O₃(0001), with [01-1] along [10-10], in 63.5 Å² and 176 atoms; the film is strained by −3.6% and −3.6% in the plane and +4.6% along its normal", "values": {"electron_barrier_eV": 1.94, "hole_barrier_eV": 2.6, "work_of_separation_J_per_m2": 1.28, "shortest_distance_across_A": 2.06, "interface_dipole_eV": 0.9}, "standard_errors": {}, "definitions": {"electron_barrier_eV": "The substrate's conduction edge less the Fermi level.", "hole_barrier_eV": "The Fermi level less the substrate's valence edge.", "work_of_separation_J_per_m2": "The energy to part the interface into two relaxed slabs, with the film still strained.", "shortest_distance_across_A": "The shortest distance between an atom of the substrate and one of the film.", "interface_dipole_eV": "How far joining raises the film's levels against the substrate's, from where a common vacuum level puts them."}, "search": ["the learned potential PET-MAD, with D3's dispersion, relaxed 32 placings of 2 pairs of endings, and has a work of separation of 1.74 J/m² for this one", "Cr₂O₃ ends, before relaxing and in one cell of its face, in Cr, O₃ at 0.9 Å, Cr at 1.9 Å, Cr at 2.3 Å", "AuZn ends, before relaxing and in one cell of its face, in Zn, Au at 0.9 Å, Zn at 1.8 Å, Au at 2.7 Å", "the potential has no spin, and was given Ga in place of Cr"], "other_endings": ["in the same DFT with AuZn ending in Au, Zn at 0.9 Å, Au at 1.8 Å, Zn at 2.7 Å, which ranks 0.20 J/m² behind: electron barrier 2.04 eV, hole barrier 2.51 eV, dipole +0.95 eV and work of separation 1.08 J/m², with a bare work function of 4.67 eV for AuZn and Zn–O nearest across (its joined cell's furthest atom, of Zn, moved 2.15 Å; less sure, for a rearranged joined cell)"], "bonding": "shortest distance across 2.06 Å (Zn–O, the film's atom first); contacts within 1.17 times their covalent radii and 0.7 Å of both atoms' shortest: Zn–O 9.5 per nm² at 2.06–2.11 Å, Au–Cr 4.7 per nm² at 2.71–2.73 Å, Zn–Cr 1.6 per nm² at 2.76 Å", "magnetism": ["bulk Cr₂O₃ is antiferromagnetic, with 2.8 µB on Cr, which came lowest from 10 collinear starts in VASP's r²SCAN before it was relaxed, by 23 meV for each magnetic atom; longer and non-collinear orders weren't tried, and the real crystal's may differ", "in our DFT code's spheres, which differ from VASP's, its magnetic atoms nearest the interface have 2.3 to 2.4 µB on Cr, against 2.1 µB on Cr at the bare face; inside the slab they have 2.3 to 2.4 µB on Cr", "Cr₂O₃'s cells are counted as magnetic ones, and its slab's moments needn't cancel", "with spins started as in the bulk, the joined cell has −0.6 µB, and its parts 0.0"], "moments_of_the_structures_atoms_bohr_magnetons": [2.08, -0.05, -0.05, -0.05, -2.23, 2.36, 0.0, 0.0, 0.0, -2.3, 2.3, 0.0, 0.0, 0.0, -2.33, 2.36, 0.0, 0.0, 0.0, -2.34, 2.35, 0.0, -0.0, 0.0, -2.34, 2.34, 0.0, 0.0, -0.0, -2.35, 2.33, 0.0, 0.0, 0.0, -2.37, 2.34, 0.01, -0.0, -0.0, -2.38, 2.08, -0.05, -0.05, -0.05, -2.23, 2.36, 0.0, 0.0, 0.0, -2.3, 2.3, 0.0, 0.0, 0.0, -2.33, 2.36, 0.0, 0.0, 0.0, -2.34, 2.35, 0.0, 0.0, -0.0, -2.34, 2.34, 0.0, -0.0, 0.0, -2.31, 2.33, 0.0, 0.0, 0.0, -2.37, 2.22, -0.0, 0.01, -0.0, -2.33, 2.08, -0.05, -0.05, -0.05, -2.23, 2.36, 0.0, 0.0, 0.0, -2.3, 2.3, 0.0, 0.0, 0.0, -2.33, 2.36, 0.0, 0.0, 0.0, -2.34, 2.34, -0.0, 0.0, 0.0, -2.34, 2.34, -0.0, 0.0, 0.0, -2.33, 2.33, 0.0, 0.0, 0.0, -2.37, 2.29, -0.0, -0.0, 0.01, -2.35, 0.0, 0.0, 0.0, 0.0, -0.0, 0.0, 0.0, -0.0, 0.0, 0.0, -0.0, 0.0, -0.02, -0.0, 0.0, 0.0, 0.0, 0.0, 0.0, -0.0, 0.0, 0.0, 0.0, 0.0, -0.0, 0.0, -0.02, -0.0, 0.0, 0.0, 0.0, 0.0, -0.0, 0.0, 0.0, 0.0, 0.0, 0.0, -0.0, 0.0, 0.01, -0.01, 0.0, -0.0, 0.0, 0.0, 0.0, 0.0, 0.0, 0.0, 0.0, 0.0, -0.0, 0.0, -0.02, -0.0], "structure": {"cell_A": [[0.0, 8.562, 0.0], [-7.415, -4.281, 0.0], [0.0, 0.0, 43.2]], "symbols": "Cr O O O Cr Cr O O O Cr Cr O O O Cr Cr O O O Cr Cr O O O Cr Cr O O O Cr Cr O O O Cr Cr O O O Cr Cr O O O Cr Cr O O O Cr Cr O O O Cr Cr O O O Cr Cr O O O Cr Cr O O O Cr Cr O O O Cr Cr O O O Cr Cr O O O Cr Cr O O O Cr Cr O O O Cr Cr O O O Cr Cr O O O Cr Cr O O O Cr Cr O O O Cr Cr O O O Cr Au Zn Au Zn Au Zn Au Zn Au Zn Au Zn Au Zn Au Zn Au Zn Au Zn Au Zn Au Zn Au Zn Au Zn Au Zn Au Zn Au Zn Au Zn Au Zn Au Zn Au Zn Au Zn Au Zn Au Zn Au Zn Au Zn Au Zn Au Zn", "substrate_atoms": 120, "positions_from_the_learned_potential_A": [[-4.94, 2.85, 6.58], [-3.18, 2.92, 6.74], [-0.83, 1.3, 6.74], [-5.88, 4.35, 6.74], [-2.47, 1.43, 7.65], [-2.47, 4.28, 7.99], [-1.71, 2.75, 8.99], [-1.7, 0.11, 8.99], [-4.0, 1.42, 8.99], [-4.94, 2.85, 9.85], [-2.47, 1.43, 10.42], [-5.7, 1.54, 11.26], [-5.7, 4.17, 11.26], [-3.42, 2.85, 11.26], [-2.47, 4.28, 12.21], [-4.94, 2.85, 12.59], [-4.18, 1.32, 13.54], [-1.71, 2.96, 13.54], [-3.99, 4.28, 13.54], [-2.47, 1.43, 14.48], [-2.47, 4.28, 14.86], [-3.23, 0.11, 15.81], [-3.23, 2.74, 15.81], [-0.95, 1.43, 15.81], [-4.94, 2.85, 16.75], [-2.47, 1.43, 17.13], [-4.18, 4.17, 18.08], [-4.18, 1.54, 18.08], [-6.46, 2.85, 18.08], [-2.47, 4.28, 18.89], [-4.94, 2.87, 19.49], [-3.22, 2.99, 20.36], [-0.76, 1.3, 20.37], [-5.91, 4.29, 20.37], [-2.48, 1.42, 21.17], [-2.47, 4.28, 21.74], [-1.71, 2.76, 22.64], [-1.7, 0.03, 22.67], [-3.95, 1.34, 22.49], [-4.81, 2.75, 23.3], [-0.0, 2.85, 6.58], [-5.66, -1.37, 6.74], [-3.3, 5.58, 6.74], [-0.94, 4.35, 6.74], [-4.94, -2.85, 7.65], [-4.94, 0.0, 7.99], [-4.18, -1.53, 8.99], [-4.17, 4.39, 8.99], [-6.47, -2.86, 8.99], [-0.0, 2.85, 9.85], [-4.94, -2.85, 10.42], [-0.76, 1.54, 11.26], [-0.76, 4.17, 11.26], [-5.89, -1.43, 11.26], [-4.94, -0.0, 12.21], [-0.0, 2.85, 12.59], [-6.65, -2.96, 13.54], [-4.18, -1.32, 13.54], [-6.46, -0.0, 13.54], [-4.94, 5.71, 14.48], [-4.94, -0.0, 14.86], [-5.7, 4.39, 15.81], [-5.7, -1.54, 15.81], [-3.42, 5.71, 15.81], [-0.0, 2.85, 16.75], [-4.94, 5.71, 17.13], [-6.65, -0.11, 18.08], [-6.65, -2.74, 18.08], [-1.52, 2.85, 18.08], [-4.94, 0.0, 18.84], [-0.01, 2.85, 19.49], [-5.71, -1.32, 20.29], [-3.22, 5.58, 20.36], [-0.97, 4.28, 20.36], [-4.95, -2.84, 21.18], [-4.94, -0.0, 21.59], [-4.28, -1.53, 22.5], [-4.17, 4.38, 22.65], [-6.54, -2.83, 22.66], [-7.39, -1.26, 23.3], [-2.47, -1.43, 6.58], [-0.71, 7.2, 6.74], [-5.77, 1.3, 6.74], [-3.41, 0.07, 6.74], [-0.0, 5.71, 7.65], [-0.0, 0.0, 7.99], [-6.66, 2.75, 8.99], [-6.65, 0.11, 8.99], [-1.53, 5.7, 8.99], [-2.47, -1.43, 9.85], [-0.0, 5.71, 10.42], [-3.23, 5.82, 11.26], [-3.23, -0.11, 11.26], [-0.95, 7.13, 11.26], [-0.0, 8.56, 12.21], [-2.47, 7.13, 12.59], [-1.71, 5.6, 13.54], [-6.65, 2.96, 13.54], [-1.52, -0.0, 13.54], [-0.0, 5.71, 14.48], [-0.0, 8.56, 14.86], [-0.76, 4.39, 15.81], [-0.76, 7.02, 15.81], [-5.89, 1.43, 15.81], [-2.47, 7.13, 16.75], [-0.0, 5.71, 17.13], [-1.71, -0.11, 18.08], [-1.71, 5.82, 18.08], [-3.99, -1.43, 18.08], [-0.0, 0.0, 18.88], [-2.46, 7.12, 19.49], [-0.74, 7.25, 20.37], [-5.7, 1.32, 20.29], [-3.42, -0.0, 20.29], [-7.4, 1.42, 21.18], [-0.0, 8.56, 21.74], [-6.6, 2.79, 22.66], [-6.59, 0.19, 22.5], [-1.53, 5.7, 22.65], [-2.63, -1.49, 23.32], [-7.41, -0.02, 36.62], [-4.94, -0.02, 36.16], [-6.18, -2.16, 35.08], [-0.0, 4.26, 33.97], [-4.94, -0.02, 33.15], [-6.18, -2.16, 32.19], [-0.0, 4.27, 31.23], [-4.94, -0.02, 30.28], [-6.19, -2.19, 29.34], [-0.02, 4.28, 28.43], [-4.94, -0.03, 27.62], [-6.12, -2.26, 26.48], [-0.03, 4.05, 25.63], [-4.95, -0.01, 24.97], [-3.71, 6.4, 36.62], [-1.24, 6.4, 36.16], [-2.47, 4.26, 35.08], [-3.71, 6.4, 33.97], [-1.24, 6.41, 33.15], [-2.47, 4.27, 32.19], [-3.71, 6.41, 31.23], [-1.24, 6.41, 30.28], [-2.47, 4.26, 29.42], [-3.71, 6.38, 28.45], [-1.29, 6.38, 27.44], [-2.48, 4.27, 26.38], [-3.52, 6.51, 25.64], [-0.09, 6.03, 24.09], [-7.41, 4.26, 36.62], [-4.94, 4.26, 36.16], [-6.18, 2.12, 35.08], [-0.0, 8.54, 33.97], [-4.94, 4.26, 33.15], [-6.18, 2.12, 32.19], [-0.0, 8.55, 31.23], [-4.94, 4.27, 30.28], [-6.2, 2.15, 29.35], [-0.0, 8.54, 28.33], [-4.9, 4.25, 27.45], [-6.3, 2.09, 26.52], [-7.41, 4.23, 25.54], [-5.18, 5.46, 24.09], [-3.71, 2.12, 36.62], [-1.24, 2.12, 36.16], [-2.47, -0.02, 35.08], [-3.71, 2.12, 33.97], [-1.24, 2.12, 33.15], [-2.47, -0.02, 32.19], [-3.71, 2.12, 31.23], [-1.24, 2.12, 30.28], [-2.44, -0.01, 29.34], [-3.69, 2.14, 28.43], [-1.24, 2.17, 27.44], [-2.43, 0.11, 26.47], [-3.9, 2.26, 25.63], [-2.17, 1.35, 24.07]], "relaxed_positions_A": [[-4.94, 2.85, 6.58], [-3.18, 2.92, 6.74], [-0.83, 1.3, 6.74], [-5.88, 4.35, 6.74], [-2.47, 1.43, 7.65], [-2.47, 4.28, 7.99], [-1.71, 2.75, 8.99], [-1.7, 0.11, 8.99], [-4.0, 1.42, 8.99], [-4.94, 2.85, 9.85], [-2.47, 1.43, 10.42], [-5.7, 1.54, 11.26], [-5.7, 4.17, 11.26], [-3.42, 2.85, 11.26], [-2.47, 4.28, 12.21], [-4.94, 2.85, 12.59], [-4.18, 1.32, 13.54], [-1.71, 2.96, 13.54], [-3.99, 4.28, 13.54], [-2.47, 1.43, 14.48], [-2.47, 4.28, 14.86], [-3.23, 0.11, 15.81], [-3.23, 2.74, 15.81], [-0.95, 1.43, 15.81], [-4.94, 2.85, 16.75], [-2.47, 1.43, 17.13], [-4.18, 4.17, 18.08], [-4.18, 1.54, 18.08], [-6.46, 2.85, 18.08], [-2.47, 4.28, 19.04], [-4.94, 2.86, 19.39], [-3.23, 2.97, 20.38], [-0.77, 1.32, 20.33], [-5.88, 4.29, 20.33], [-2.47, 1.42, 21.32], [-2.47, 4.28, 21.7], [-1.69, 2.73, 22.69], [-1.71, 0.05, 22.55], [-4.01, 1.35, 22.55], [-4.89, 2.76, 23.39], [-0.0, 2.85, 6.58], [-5.66, -1.37, 6.74], [-3.3, 5.58, 6.74], [-0.94, 4.35, 6.74], [-4.94, -2.85, 7.65], [-4.94, 0.0, 7.99], [-4.18, -1.53, 8.99], [-4.17, 4.39, 8.99], [-6.47, -2.86, 8.99], [-0.0, 2.85, 9.85], [-4.94, -2.85, 10.42], [-0.76, 1.54, 11.26], [-0.76, 4.17, 11.26], [-5.89, -1.43, 11.26], [-4.94, 0.0, 12.21], [0.0, 2.85, 12.59], [-6.65, -2.96, 13.54], [-4.18, -1.32, 13.54], [-6.46, 0.0, 13.54], [-4.94, 5.71, 14.48], [-4.94, 0.0, 14.86], [-5.7, 4.39, 15.81], [-5.7, -1.54, 15.81], [-3.42, 5.71, 15.81], [0.0, 2.85, 16.75], [-4.94, 5.71, 17.13], [-6.65, -0.11, 18.08], [-6.65, -2.74, 18.08], [-1.52, 2.85, 18.08], [-4.94, 0.0, 19.0], [-0.0, 2.85, 19.39], [-5.69, -1.35, 20.3], [-3.22, 5.59, 20.38], [-0.96, 4.27, 20.38], [-4.95, -2.85, 21.33], [-4.94, 0.0, 21.54], [-4.23, -1.47, 22.54], [-4.2, 4.38, 22.68], [-6.51, -2.83, 22.56], [-7.36, -1.32, 23.38], [-2.47, -1.43, 6.58], [-0.71, 7.2, 6.74], [-5.77, 1.3, 6.74], [-3.41, 0.07, 6.74], [-0.0, 5.71, 7.65], [-0.0, 0.0, 7.99], [-6.66, 2.75, 8.99], [-6.65, 0.11, 8.99], [-1.53, 5.7, 8.99], [-2.47, -1.43, 9.85], [-0.0, 5.71, 10.42], [-3.23, 5.82, 11.26], [-3.23, -0.11, 11.26], [-0.95, 7.13, 11.26], [0.0, 8.56, 12.21], [-2.47, 7.13, 12.59], [-1.71, 5.6, 13.54], [-6.65, 2.96, 13.54], [-1.52, 0.0, 13.54], [0.0, 5.71, 14.48], [0.0, 8.56, 14.86], [-0.76, 4.39, 15.81], [-0.76, 7.02, 15.81], [-5.89, 1.43, 15.81], [-2.47, 7.13, 16.75], [0.0, 5.71, 17.13], [-1.71, -0.11, 18.08], [-1.71, 5.82, 18.08], [-3.99, -1.43, 18.08], [0.0, 0.0, 19.02], [-2.47, 7.13, 19.39], [-0.76, 7.23, 20.33], [-5.73, 1.33, 20.3], [-3.4, 0.03, 20.29], [-7.41, 1.43, 21.33], [0.0, 8.56, 21.61], [-6.61, 2.77, 22.56], [-6.57, 0.13, 22.55], [-1.52, 5.73, 22.69], [-2.6, -1.43, 23.39], [-7.41, -0.01, 36.69], [-4.94, -0.01, 36.23], [-6.17, -2.15, 35.15], [0.0, 4.27, 34.03], [-4.94, -0.01, 33.22], [-6.17, -2.15, 32.26], [0.01, 4.27, 31.3], [-4.94, -0.01, 30.35], [-6.19, -2.17, 29.36], [-0.03, 4.28, 28.53], [-4.95, -0.03, 27.66], [-6.21, -2.26, 26.53], [0.02, 4.18, 25.79], [-4.95, -0.03, 24.89], [-3.7, 6.41, 36.69], [-1.23, 6.41, 36.23], [-2.46, 4.27, 35.15], [-3.7, 6.41, 34.03], [-1.23, 6.41, 33.22], [-2.47, 4.27, 32.26], [-3.7, 6.41, 31.3], [-1.23, 6.41, 30.35], [-2.46, 4.28, 29.49], [-3.7, 6.37, 28.54], [-1.29, 6.35, 27.49], [-2.48, 4.25, 26.3], [-3.67, 6.45, 25.8], [-0.09, 6.1, 24.17], [-7.41, 4.27, 36.69], [-4.94, 4.27, 36.23], [-6.17, 2.13, 35.15], [0.0, 8.55, 34.03], [-4.94, 4.27, 33.22], [-6.17, 2.13, 32.26], [0.01, 8.55, 31.3], [-4.94, 4.27, 30.35], [-6.19, 2.18, 29.36], [0.0, 8.54, 28.32], [-4.89, 4.25, 27.5], [-6.27, 2.21, 26.53], [-7.42, 4.26, 25.36], [-5.28, 5.38, 24.18], [-3.7, 2.13, 36.69], [-1.23, 2.13, 36.23], [-2.46, -0.01, 35.15], [-3.7, 2.13, 34.03], [-1.23, 2.13, 33.22], [-2.47, -0.01, 32.26], [-3.7, 2.13, 31.3], [-1.23, 2.13, 30.35], [-2.41, 0.0, 29.35], [-3.68, 2.15, 28.54], [-1.26, 2.16, 27.48], [-2.36, 0.0, 26.5], [-3.8, 2.11, 25.81], [-2.09, 1.29, 24.15]], "largest_force_eV_per_A": 0.073}, "notes_on_the_results": {"warnings": ["The joined cell has rearranged, moving an atom of Zn in AuZn by 1.3 Å, and another search could end elsewhere.", "The crystals have begun to react or mix, and the values include that. These atoms have lost at least half of their shortest bonds to their own crystal, and are bonded to the other: 3 Zn of AuZn (from Au to O)."]}, "run_times": ["structure search with the learned potential PET-MAD and D3 (176 atoms): 492 s on 16 vCPUs (AMD EPYC).", "r²SCAN+rVV10 potentials and edges of a bulk crystal in our DFT code (10 atoms): 21 s on 16 vCPUs (AMD EPYC).", "HSE06 band edges of a bulk crystal in our DFT code (10 atoms): 43 s on 16 vCPUs (Intel Xeon).", "r²SCAN+rVV10 relaxation of a slab in our DFT code, 5 runs (56 to 176 atoms): 43 to 1,909 s each on 16 vCPUs (AMD EPYC, Intel Xeon).", "r²SCAN+rVV10 single point of a slab in our DFT code, 2 runs (176 atoms): 644 to 963 s each on 60 vCPUs (Intel Xeon).", "r²SCAN+rVV10 single point of a slab in our DFT code, 3 runs (56 to 120 atoms): 48 to 215 s each on 16 vCPUs (AMD EPYC)."]}